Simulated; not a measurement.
{"material": "R-3m SrCN₂(01-12) on I4₁/amd TiO₂(112)", "family": "junctions of semiconductors and insulators", "design": {"substrate": "TiO2 I4_1/amd", "film": "SrCN2", "fit": 1}, "method": "One abrupt interface between two stoichiometric slabs in vacuum, at 0 K, with the film strained to the substrate. Indices are on the axes of each space group's standard setting. Each crystal was relaxed beforehand in r²SCAN+rVV10 in VASP. The learned potential PET-MAD ranked its faces and endings, and with D3 chose the arrangement, and but for magnetic metals and some other magnets set the film's thinning and inner displacements and each slab's far face, which DFT holds as they are. r²SCAN+rVV10 in our DFT code (PAW, 480 eV, dipole correction) relaxed up to 6 Å on each side of the interface, and the same atoms of each slab alone, for up to three pairs of endings. The values are those of the pair with the highest work of separation less the cost of its two cuts, which is the potential's less what the bare slabs gain in DFT. Band edges are those of the unstrained bulk crystals in HSE06, plus any spin–orbit shift from r²SCAN in VASP, lined up by the atoms' potentials in each slab's middle, and followed to the interface along any field there.", "check_against_measurements": {"summary": "The valence offsets were compared with published measurements on 103 pairs, whatever face was measured, and the conduction offsets on 40, many of them derived from measured gaps. They were 0.91 and 0.93 eV off (root mean square). Half of the valence offsets were within 0.38 eV, but 19 missed by over 1 eV, and the worst by 3.9 eV. Sorted afterwards, those with a face that is said to be made neutral by a partly filled plane, or with a warning of a field, did no better than predicting no change, and those with a gap of over 6 eV were about 1.2 eV off. The work and the dipole are unchecked. About a fifth of the library was added after this comparison: most of its magnets, ordered alloys and semimetals, every crystal of over 24 atoms, and those with Pr, Nd or a noble gas.", "properties": {"valence offset": {"bar": "missed, with a mean error in a change of 0.92 eV, against a bar of 0.35 and 1.76 for predicting no change", "least_change_taken_as_resolved": "0.95 eV"}, "conduction offset": {"bar": "missed, with a mean error in a change of 0.70 eV, against a bar of 0.35 and 1.42 for predicting no change", "least_change_taken_as_resolved": "0.95 eV"}}}, "known_limit": "Our DFT code often warns that a k-mesh, which is shifted off Γ, lacks the crystal's symmetry. For 107 bulk crystals with that warning, the HSE06 gaps were within 0.1 eV of VASP's. Its effect on the slabs is untested.", "warnings": ["Nothing tests how far the two crystals would react in time, or whether this interface could be grown. Other faces, endings or oxygen contents can give very different values."], "caution": "Some of these results are doubtful; see the notes after them.", "substrate": {"formula": "TiO2", "space_group": "I4_1/amd", "lattice_lengths_A": [3.785, 3.785, 9.516], "face": "(112)", "cells_in_the_ending": 1, "outer_planes_before_relaxing": "O₂, Ti₂ at 1.0 Å, O₂ at 1.9 Å, O₂ at 2.3 Å", "on_the_relaxed_bare_face": "each element's outermost atom lies at a depth of 0.0 Å for O and 1.0 Å for Ti", "hse06_gap_eV": 3.59, "r2scan_rvv10_gap_without_spin_orbit_coupling_eV": 2.48, "spin_orbit_coupling_included": false, "bare_ionisation_energy_eV": 8.77, "bare_electron_affinity_eV": 5.17}, "film": {"formula": "SrCN2", "space_group": "R-3m", "lattice_lengths_A": [3.952, 3.952, 15.122], "face": "(01-12)", "cells_in_the_ending": 1, "outer_planes_before_relaxing": "N, SrC at 0.5 Å, N at 1.0 Å", "on_the_relaxed_bare_face": "each element's outermost atom lies at a depth of 0.0 Å for N, 0.4 Å for C and 0.4 Å for Sr", "note": "The lattice lengths are the unstrained crystal's, and the bare levels the strained film's.", "hse06_gap_eV": 4.41, "r2scan_rvv10_gap_without_spin_orbit_coupling_eV": 3.46, "spin_orbit_coupling_included": true, "bare_ionisation_energy_eV": 5.09, "bare_electron_affinity_eV": 0.69}, "fit": "4 cells of SrCN₂(01-12) on 3 of TiO₂(112), with [01-1-1] along [11-1], in 87.7 Å² and 240 atoms; the film is strained by +1.6% and −1.3% in the plane and +0.3% along its normal", "values": {"valence_offset_eV": 1.51, "conduction_offset_eV": 2.32, "work_of_separation_J_per_m2": 0.75, "shortest_distance_across_A": 2.05, "interface_dipole_eV": -2.17, "alignment": "staggered (type II), with the lower conduction edge in TiO₂ and the higher valence edge in SrCN₂"}, "standard_errors": {}, "definitions": {"valence_offset_eV": "The film's valence edge less the substrate's.", "conduction_offset_eV": "The film's conduction edge less the substrate's.", "work_of_separation_J_per_m2": "The energy to part the interface into two relaxed slabs, with the film still strained.", "shortest_distance_across_A": "The shortest distance between an atom of the substrate and one of the film.", "interface_dipole_eV": "How far joining raises the film's levels against the substrate's, from where a common vacuum level puts them."}, "search": ["the learned potential PET-MAD, with D3's dispersion, relaxed 32 placings, and has a work of separation of 0.79 J/m² for this one", "TiO₂ ends, before relaxing and in one cell of its face, in O₂, Ti₂ at 1.0 Å, O₂ at 1.9 Å, O₂ at 2.3 Å", "SrCN₂ ends, before relaxing and in one cell of its face, in N, SrC at 0.5 Å, N at 1.0 Å"], "other_endings": [], "bonding": "shortest distance across 2.05 Å (N–Ti, the film's atom first); contacts within 1.17 times their covalent radii and 0.7 Å of both atoms' shortest: N–Ti 3.4 per nm² at 2.05–2.12 Å, Sr–O 8.0 per nm² at 2.47–2.96 Å", "structure": {"cell_A": [[0.0, 5.459, 0.0], [-16.06, 0.0, 0.0], [0.0, 0.0, 50.4]], "symbols": "O O Ti Ti O O O O Ti Ti O O O O Ti Ti O O O O Ti Ti O O O O Ti Ti O O O O Ti Ti O O O O Ti Ti O O O O Ti Ti O O O O Ti Ti O O O O Ti Ti O O O O Ti Ti O O O O Ti Ti O O O O Ti Ti O O O O Ti Ti O O O O Ti Ti O O O O Ti Ti O O O O Ti Ti O O O O Ti Ti O O O O Ti Ti O O O O Ti Ti O O O O Ti Ti O O O O Ti Ti O O O O Ti Ti O O O O Ti Ti O O N Sr C N N Sr C N N Sr C N N Sr C N N Sr C N N Sr C N N Sr C N N Sr C N N Sr C N N Sr C N N Sr C N N Sr C N N Sr C N N Sr C N N Sr C N N Sr C N N Sr C N N Sr C N N Sr C N N Sr C N N Sr C N N Sr C N N Sr C N N Sr C N", "substrate_atoms": 144, "positions_from_the_learned_potential_A": [[-6.62, 4.95, 7.18], [-5.43, 2.22, 7.18], [-6.48, 1.0, 8.16], [-5.57, 3.73, 8.16], [-5.29, 0.15, 9.16], [-6.76, 2.88, 9.16], [-9.37, 3.52, 9.42], [-8.03, 0.79, 9.42], [-9.29, 5.18, 10.44], [-8.11, 2.45, 10.45], [-8.02, 4.19, 11.41], [-9.38, 1.46, 11.41], [-6.72, 2.12, 11.8], [-5.33, 4.85, 11.8], [-6.69, 3.83, 12.76], [-5.35, 1.1, 12.76], [-5.35, 2.83, 13.73], [-6.69, 0.1, 13.73], [-9.37, 0.79, 14.12], [-8.03, 3.52, 14.12], [-9.37, 2.52, 15.09], [-8.03, 5.25, 15.09], [-8.03, 1.52, 16.06], [-9.37, 4.25, 16.06], [-6.69, 4.94, 16.45], [-5.35, 2.21, 16.45], [-6.69, 1.21, 17.42], [-5.35, 3.94, 17.42], [-5.35, 0.21, 18.4], [-6.69, 2.94, 18.4], [-9.37, 3.62, 18.78], [-8.03, 0.9, 18.78], [-9.37, 5.35, 19.76], [-8.03, 2.62, 19.76], [-8.02, 4.34, 20.75], [-9.43, 1.64, 20.65], [-6.77, 2.25, 21.13], [-5.39, 4.94, 21.1], [-6.71, 4.0, 22.09], [-5.45, 1.19, 22.02], [-5.49, 2.84, 23.11], [-6.64, 0.21, 23.14], [-9.16, 1.11, 23.23], [-8.06, 3.76, 23.44], [-9.37, 2.95, 24.36], [-8.13, 0.16, 24.48], [-8.63, 1.76, 25.52], [-9.42, 4.55, 25.34], [-1.26, 4.95, 7.18], [-0.08, 2.22, 7.18], [-1.13, 1.0, 8.16], [-0.22, 3.73, 8.16], [-15.99, 0.15, 9.16], [-1.41, 2.88, 9.16], [-4.02, 3.52, 9.42], [-2.67, 0.79, 9.42], [-3.93, 5.18, 10.44], [-2.76, 2.45, 10.45], [-2.67, 4.19, 11.41], [-4.03, 1.46, 11.41], [-1.36, 2.12, 11.8], [-16.04, 4.85, 11.8], [-1.34, 3.83, 12.76], [-0.0, 1.1, 12.76], [-0.0, 2.83, 13.73], [-1.34, 0.1, 13.73], [-4.01, 0.79, 14.12], [-2.68, 3.52, 14.12], [-4.01, 2.52, 15.09], [-2.68, 5.25, 15.09], [-2.68, 1.52, 16.06], [-4.01, 4.25, 16.06], [-1.34, 4.94, 16.45], [-0.0, 2.21, 16.45], [-1.34, 1.21, 17.42], [0.0, 3.94, 17.42], [-0.0, 0.21, 18.4], [-1.34, 2.94, 18.4], [-4.01, 3.62, 18.78], [-2.68, 0.9, 18.78], [-4.01, 5.35, 19.76], [-2.68, 2.62, 19.76], [-2.67, 4.35, 20.72], [-4.09, 1.61, 20.68], [-1.35, 2.3, 21.15], [-16.02, 5.05, 21.17], [-1.22, 4.08, 22.14], [-0.11, 1.35, 22.17], [-0.05, 3.04, 23.2], [-1.36, 0.24, 23.19], [-4.01, 0.81, 23.23], [-2.69, 3.59, 23.36], [-3.91, 2.57, 24.11], [-3.04, 5.22, 24.52], [-3.3, 1.42, 25.53], [-4.34, 4.06, 25.17], [-11.97, 4.95, 7.18], [-10.78, 2.22, 7.18], [-11.83, 1.0, 8.16], [-10.92, 3.73, 8.16], [-10.64, 0.15, 9.16], [-12.11, 2.88, 9.16], [-14.73, 3.52, 9.42], [-13.38, 0.79, 9.42], [-14.64, 5.18, 10.44], [-13.47, 2.45, 10.45], [-13.37, 4.19, 11.41], [-14.73, 1.46, 11.41], [-12.07, 2.12, 11.8], [-10.68, 4.85, 11.8], [-12.04, 3.83, 12.76], [-10.71, 1.1, 12.76], [-10.71, 2.83, 13.73], [-12.04, 0.1, 13.73], [-14.72, 0.79, 14.12], [-13.38, 3.52, 14.12], [-14.72, 2.52, 15.09], [-13.38, 5.25, 15.09], [-13.38, 1.52, 16.06], [-14.72, 4.25, 16.06], [-12.04, 4.94, 16.45], [-10.71, 2.21, 16.45], [-12.04, 1.21, 17.42], [-10.71, 3.94, 17.42], [-10.71, 0.21, 18.4], [-12.04, 2.94, 18.4], [-14.72, 3.62, 18.78], [-13.38, 0.9, 18.78], [-14.72, 5.35, 19.76], [-13.38, 2.62, 19.76], [-13.3, 4.37, 20.65], [-14.73, 1.62, 20.75], [-12.02, 2.27, 21.13], [-10.66, 4.99, 21.12], [-12.03, 3.96, 22.03], [-10.63, 1.26, 22.1], [-10.88, 2.92, 23.22], [-11.8, 0.17, 23.15], [-14.79, 1.06, 23.49], [-13.54, 3.81, 23.17], [-14.41, 2.84, 24.57], [-13.39, 0.12, 24.13], [-13.09, 1.73, 25.13], [-13.88, 4.51, 25.5], [-1.23, 4.82, 43.22], [-15.28, 3.31, 42.8], [-13.28, 0.52, 42.84], [-13.28, 1.69, 42.43], [-15.29, 3.45, 40.25], [-13.28, 1.83, 39.78], [-15.29, 4.57, 39.75], [-15.29, 0.23, 39.25], [-1.24, 2.07, 37.15], [-15.29, 0.46, 36.63], [-13.28, 3.19, 36.63], [-13.28, 4.31, 36.12], [-15.29, 0.68, 34.03], [-13.28, 4.53, 33.51], [-15.29, 1.8, 33.51], [-15.29, 2.92, 32.99], [-1.29, 4.8, 30.94], [-15.31, 3.25, 30.38], [-13.35, 0.46, 30.45], [-13.41, 1.57, 29.92], [-15.41, 2.56, 26.41], [-13.35, 0.7, 27.43], [-15.44, 3.54, 27.2], [-15.48, 4.45, 27.99], [-5.25, 4.82, 43.22], [-3.24, 3.31, 42.8], [-1.23, 0.52, 42.84], [-1.23, 1.69, 42.43], [-3.24, 3.45, 40.25], [-1.24, 1.83, 39.78], [-3.24, 4.57, 39.75], [-3.24, 0.23, 39.25], [-5.25, 2.07, 37.15], [-3.24, 0.46, 36.63], [-1.24, 3.19, 36.63], [-1.24, 4.31, 36.12], [-3.24, 0.68, 34.03], [-1.24, 4.53, 33.51], [-3.24, 1.8, 33.51], [-3.24, 2.92, 32.99], [-5.21, 4.82, 30.86], [-3.22, 3.12, 30.39], [-1.24, 0.43, 30.39], [-1.2, 1.53, 29.82], [-2.98, 3.29, 27.84], [-1.3, 1.22, 27.25], [-2.45, 3.94, 26.96], [-1.88, 4.58, 26.06], [-9.26, 4.82, 43.22], [-7.26, 3.31, 42.8], [-5.25, 0.52, 42.84], [-5.25, 1.69, 42.43], [-7.26, 3.45, 40.25], [-5.25, 1.83, 39.78], [-7.26, 4.57, 39.75], [-7.26, 0.23, 39.25], [-9.27, 2.07, 37.15], [-7.26, 0.46, 36.63], [-5.25, 3.19, 36.63], [-5.25, 4.31, 36.12], [-7.26, 0.68, 34.03], [-5.25, 4.53, 33.51], [-7.26, 1.8, 33.51], [-7.26, 2.92, 32.99], [-9.24, 4.71, 30.91], [-7.23, 3.14, 30.35], [-5.21, 0.42, 30.23], [-5.21, 1.49, 29.61], [-6.95, 3.82, 27.87], [-5.25, 2.05, 27.1], [-6.87, 4.64, 26.98], [-6.8, 0.06, 26.11], [-13.28, 4.82, 43.22], [-11.27, 3.31, 42.8], [-9.26, 0.52, 42.84], [-9.26, 1.69, 42.43], [-11.27, 3.45, 40.25], [-9.27, 1.83, 39.78], [-11.27, 4.57, 39.75], [-11.27, 0.23, 39.25], [-13.28, 2.07, 37.15], [-11.27, 0.46, 36.63], [-9.27, 3.19, 36.63], [-9.27, 4.31, 36.12], [-11.27, 0.68, 34.03], [-9.27, 4.53, 33.51], [-11.27, 1.8, 33.51], [-11.27, 2.92, 32.99], [-13.29, 4.8, 30.96], [-11.3, 3.13, 30.34], [-9.22, 0.39, 30.45], [-9.19, 1.51, 29.94], [-11.27, 2.21, 27.41], [-9.46, 0.53, 27.49], [-11.37, 3.4, 27.63], [-11.47, 4.57, 28.01]], "relaxed_positions_A": [[-6.62, 4.95, 7.18], [-5.43, 2.22, 7.18], [-6.48, 1.0, 8.16], [-5.57, 3.73, 8.16], [-5.29, 0.15, 9.16], [-6.76, 2.88, 9.16], [-9.37, 3.52, 9.42], [-8.03, 0.79, 9.42], [-9.29, 5.18, 10.44], [-8.11, 2.45, 10.45], [-8.02, 4.19, 11.41], [-9.38, 1.46, 11.41], [-6.72, 2.12, 11.8], [-5.33, 4.85, 11.8], [-6.69, 3.83, 12.76], [-5.35, 1.1, 12.76], [-5.35, 2.83, 13.73], [-6.69, 0.1, 13.73], [-9.37, 0.79, 14.12], [-8.03, 3.52, 14.12], [-9.37, 2.52, 15.09], [-8.03, 5.25, 15.09], [-8.03, 1.52, 16.06], [-9.37, 4.25, 16.06], [-6.69, 4.94, 16.45], [-5.35, 2.21, 16.45], [-6.69, 1.21, 17.42], [-5.35, 3.94, 17.42], [-5.35, 0.21, 18.4], [-6.69, 2.94, 18.4], [-9.37, 3.62, 18.78], [-8.03, 0.9, 18.78], [-9.37, 5.35, 19.76], [-8.03, 2.62, 19.76], [-8.03, 4.34, 20.75], [-9.42, 1.64, 20.67], [-6.76, 2.26, 21.12], [-5.39, 4.95, 21.1], [-6.71, 4.01, 22.1], [-5.44, 1.21, 22.02], [-5.49, 2.85, 23.1], [-6.65, 0.22, 23.14], [-9.19, 1.09, 23.25], [-8.05, 3.75, 23.46], [-9.37, 2.96, 24.39], [-8.13, 0.16, 24.47], [-8.61, 1.76, 25.52], [-9.43, 4.56, 25.34], [-1.26, 4.95, 7.18], [-0.08, 2.22, 7.18], [-1.13, 1.0, 8.16], [-0.22, 3.73, 8.16], [-15.99, 0.15, 9.16], [-1.41, 2.88, 9.16], [-4.02, 3.52, 9.42], [-2.67, 0.79, 9.42], [-3.93, 5.18, 10.44], [-2.76, 2.45, 10.45], [-2.67, 4.19, 11.41], [-4.03, 1.46, 11.41], [-1.36, 2.12, 11.8], [-16.04, 4.85, 11.8], [-1.34, 3.83, 12.76], [0.0, 1.1, 12.76], [0.0, 2.83, 13.73], [-1.34, 0.1, 13.73], [-4.01, 0.79, 14.12], [-2.68, 3.52, 14.12], [-4.01, 2.52, 15.09], [-2.68, 5.25, 15.09], [-2.68, 1.52, 16.06], [-4.01, 4.25, 16.06], [-1.34, 4.94, 16.45], [0.0, 2.21, 16.45], [-1.34, 1.21, 17.42], [0.0, 3.94, 17.42], [0.0, 0.21, 18.4], [-1.34, 2.94, 18.4], [-4.01, 3.62, 18.78], [-2.68, 0.9, 18.78], [-4.01, 5.35, 19.76], [-2.68, 2.62, 19.76], [-2.67, 4.35, 20.72], [-4.08, 1.61, 20.68], [-1.36, 2.3, 21.15], [-16.02, 5.05, 21.16], [-1.24, 4.11, 22.13], [-0.09, 1.38, 22.16], [-0.04, 3.04, 23.18], [-1.37, 0.24, 23.17], [-4.01, 0.82, 23.24], [-2.68, 3.58, 23.37], [-3.92, 2.58, 24.12], [-3.04, 5.23, 24.5], [-3.31, 1.43, 25.53], [-4.34, 4.08, 25.16], [-11.97, 4.95, 7.18], [-10.78, 2.22, 7.18], [-11.83, 1.0, 8.16], [-10.92, 3.73, 8.16], [-10.64, 0.15, 9.16], [-12.11, 2.88, 9.16], [-14.73, 3.52, 9.42], [-13.38, 0.79, 9.42], [-14.64, 5.18, 10.44], [-13.47, 2.45, 10.45], [-13.37, 4.19, 11.41], [-14.73, 1.46, 11.41], [-12.07, 2.12, 11.8], [-10.68, 4.85, 11.8], [-12.04, 3.83, 12.76], [-10.71, 1.1, 12.76], [-10.71, 2.83, 13.73], [-12.04, 0.1, 13.73], [-14.72, 0.79, 14.12], [-13.38, 3.52, 14.12], [-14.72, 2.52, 15.09], [-13.38, 5.25, 15.09], [-13.38, 1.52, 16.06], [-14.72, 4.25, 16.06], [-12.04, 4.94, 16.45], [-10.71, 2.21, 16.45], [-12.04, 1.21, 17.42], [-10.71, 3.94, 17.42], [-10.71, 0.21, 18.4], [-12.04, 2.94, 18.4], [-14.72, 3.62, 18.78], [-13.38, 0.9, 18.78], [-14.72, 5.35, 19.76], [-13.38, 2.62, 19.76], [-13.31, 4.37, 20.65], [-14.72, 1.62, 20.77], [-12.02, 2.28, 21.12], [-10.67, 5.0, 21.12], [-12.03, 3.98, 22.03], [-10.64, 1.29, 22.1], [-10.87, 2.94, 23.21], [-11.83, 0.18, 23.13], [-14.85, 1.03, 23.57], [-13.54, 3.8, 23.19], [-14.41, 2.83, 24.57], [-13.41, 0.12, 24.14], [-13.07, 1.73, 25.11], [-13.86, 4.51, 25.51], [-1.23, 4.79, 43.2], [-15.28, 3.28, 42.78], [-13.27, 0.49, 42.82], [-13.27, 1.66, 42.41], [-15.28, 3.41, 40.22], [-13.27, 1.8, 39.76], [-15.28, 4.54, 39.73], [-15.28, 0.2, 39.22], [-1.23, 2.04, 37.13], [-15.28, 0.43, 36.61], [-13.28, 3.16, 36.61], [-13.28, 4.28, 36.09], [-15.28, 0.65, 34.0], [-13.28, 4.5, 33.48], [-15.28, 1.77, 33.48], [-15.28, 2.88, 32.96], [-1.3, 4.81, 30.93], [-15.3, 3.26, 30.36], [-13.35, 0.47, 30.46], [-13.42, 1.58, 29.93], [-15.38, 2.57, 26.42], [-13.34, 0.71, 27.42], [-15.41, 3.55, 27.2], [-15.45, 4.47, 27.99], [-5.24, 4.79, 43.2], [-3.23, 3.28, 42.78], [-1.23, 0.49, 42.82], [-1.23, 1.66, 42.41], [-3.24, 3.41, 40.22], [-1.23, 1.8, 39.76], [-3.24, 4.54, 39.73], [-3.24, 0.2, 39.22], [-5.25, 2.04, 37.13], [-3.24, 0.43, 36.61], [-1.23, 3.16, 36.61], [-1.23, 4.28, 36.09], [-3.24, 0.65, 34.0], [-1.23, 4.5, 33.48], [-3.24, 1.77, 33.48], [-3.24, 2.88, 32.96], [-5.21, 4.82, 30.86], [-3.22, 3.12, 30.37], [-1.24, 0.44, 30.38], [-1.19, 1.54, 29.81], [-2.99, 3.32, 27.84], [-1.3, 1.25, 27.23], [-2.45, 3.97, 26.96], [-1.88, 4.59, 26.06], [-9.26, 4.79, 43.2], [-7.25, 3.28, 42.78], [-5.24, 0.49, 42.82], [-5.24, 1.66, 42.41], [-7.25, 3.41, 40.22], [-5.24, 1.8, 39.76], [-7.25, 4.54, 39.73], [-7.25, 0.2, 39.22], [-9.26, 2.04, 37.13], [-7.25, 0.43, 36.61], [-5.25, 3.16, 36.61], [-5.25, 4.28, 36.09], [-7.25, 0.65, 34.0], [-5.25, 4.5, 33.48], [-7.25, 1.77, 33.48], [-7.25, 2.88, 32.96], [-9.24, 4.7, 30.9], [-7.22, 3.14, 30.35], [-5.21, 0.41, 30.23], [-5.21, 1.48, 29.61], [-6.96, 3.81, 27.88], [-5.26, 2.05, 27.1], [-6.87, 4.64, 26.99], [-6.8, 0.06, 26.12], [-13.27, 4.79, 43.2], [-11.26, 3.28, 42.78], [-9.26, 0.49, 42.82], [-9.26, 1.66, 42.41], [-11.27, 3.41, 40.22], [-9.26, 1.8, 39.76], [-11.27, 4.54, 39.73], [-11.27, 0.2, 39.22], [-13.28, 2.04, 37.13], [-11.27, 0.43, 36.61], [-9.26, 3.16, 36.61], [-9.26, 4.28, 36.09], [-11.27, 0.65, 34.0], [-9.26, 4.5, 33.48], [-11.27, 1.77, 33.48], [-11.27, 2.88, 32.96], [-13.28, 4.8, 30.95], [-11.29, 3.12, 30.32], [-9.2, 0.39, 30.45], [-9.17, 1.51, 29.95], [-11.24, 2.22, 27.41], [-9.44, 0.53, 27.49], [-11.36, 3.41, 27.63], [-11.46, 4.58, 28.02]], "largest_force_eV_per_A": 0.074}, "notes_on_the_results": {"warnings": ["The joined cell has rearranged, moving an atom of N in SrCN₂ by 1.8 Å, and another search could end elsewhere."]}, "run_times": ["structure search with the learned potential PET-MAD and D3 (240 atoms): 866 s on 16 vCPUs (Intel Xeon).", "r²SCAN+rVV10 potentials and edges of a bulk crystal in our DFT code, 2 runs (4 to 6 atoms): 7 to 8 s each on 16 vCPUs (AMD EPYC, Intel Xeon).", "HSE06 band edges of a bulk crystal in our DFT code, 2 runs (4 to 6 atoms): 6 to 8 s each on 16 vCPUs (AMD EPYC).", "r²SCAN+rVV10 relaxation of a slab in our DFT code, 3 runs (96 to 240 atoms): 51 to 529 s each on 16 vCPUs (AMD EPYC).", "r²SCAN+rVV10 single point of a slab in our DFT code, 3 runs (96 to 240 atoms): 51 to 311 s each on 16 vCPUs (AMD EPYC, Intel Xeon)."]}